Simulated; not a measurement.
{"material": "P4/nmm ZrSiS(001) on Pnma SrGd₂O₄(001)", "family": "metals on semiconductors and insulators", "design": {"substrate": "SrGd2O4", "film": "ZrSiS", "fit": 1}, "method": "One abrupt interface between two stoichiometric slabs in vacuum, at 0 K, with the film strained to the substrate. Indices are on the axes of each space group's standard setting. Each crystal was relaxed beforehand in r²SCAN+rVV10 in VASP. The learned potential PET-MAD ranked its faces and endings, and with D3 chose the arrangement, and but for magnetic metals and some other magnets set the film's thinning and inner displacements and each slab's far face, which DFT holds as they are. r²SCAN+rVV10 in our DFT code (PAW, 480 eV, dipole correction) relaxed up to 6 Å on each side of the interface, and the same atoms of each slab alone, for up to three pairs of endings. The values are those of the pair with the highest work of separation less the cost of its two cuts, which is the potential's less what the bare slabs gain in DFT. Band edges are those of the unstrained bulk crystals in HSE06, plus any spin–orbit shift from r²SCAN in VASP, lined up by the atoms' potentials in each slab's middle, and followed to the interface along any field there.", "check_against_measurements": {"summary": "The barriers were compared with published measurements on 249 pairs, whatever face was measured and with a pair's two barriers related by its measured gap, and were 0.45 eV off for electrons and 0.53 for holes (root mean square), with the largest misses on wide gaps. Their differences between two substrates under one metal beat predicting none, though for electrons only narrowly without the gaps of over 5 eV, but those between two metals on one substrate didn't: they were 0.44 eV off against 0.38, though 70% of those measured at 0.2 eV or more had the right sign. The works were compared with those of 62 pairs, mostly from liquid drops on ceramics or glass and then raised by 28% (the median by which the solid metals' calculated surface energies exceed their liquids' measured surface tensions), and were 0.76 J/m² too high on average, most of all on nitrides, SiC and diamond, and their differences were worse than predicting none (1.04 against 0.54 J/m²). The dipole is unchecked. Where two metals' barriers were calculated to differ by 0.65 eV or more, the measured difference was typically a third of that, so a ranking of metals is the calculation's, and may not hold in real contacts. The 25 electron barriers that were calculated at 0.6 eV or less, with 1.5 eV or more for holes, were 0.5 eV too low on average. About a fifth of the library was added after this comparison: most of its magnets, ordered alloys and semimetals, every crystal of over 24 atoms, and those with Pr, Nd or a noble gas. Eleven electron barriers with those metals, seven of them Cr's, were then 0.77 eV off, or 0.43 without Cr on BN, which was 2.2 eV too low. Three more were stopped unfinished.", "properties": {"electron barrier": {"bar": "missed, with an error in a change of substrate of 0.63 eV, against a bar of 0.40 and 1.31 for predicting no change", "least_change_taken_as_resolved": "0.65 eV"}, "hole barrier": {"bar": "missed, with an error in a change of substrate of 0.80 eV, against a bar of 0.40 and 1.71 for predicting no change", "least_change_taken_as_resolved": "0.8 eV"}}, "failed": {"a barrier's change between two metals on one substrate": "an error of 0.44 eV, against a bar of 0.40 and 0.38 for predicting no change", "work of separation": "an error in a change of 1.04 J/m², against a bar of 0.45 and 0.54 for predicting no change"}}, "known_limit": "Against measurements of liquid metals on crystals with a gap, this method's works of separation did worse than predicting no change. They are those of ideal, clean faces, and can be many times the measured ones, above all on diamond, SiC and nitrides. Where our DFT code holds a lanthanide's 4f shell in the core, it uses pslibrary's PAW files with an added f projector. That projector was set by agreement with VASP, so a repeat in VASP isn't wholly independent.", "warnings": ["The 4f electrons of Gd are held in the core, as for a trivalent atom, by pslibrary's PAW files with an added f projector that was set by agreement with VASP.", "Only those faces of SrGd₂O₄ that have small cells were tried, so it may have one of lower energy.", "Nothing tests how far the two crystals would react in time, or whether this interface could be grown. Other faces, endings or oxygen contents can give very different values."], "caution": "Some of these results are doubtful; see the notes after them.", "substrate": {"formula": "SrGd2O4", "space_group": "Pnma", "lattice_lengths_A": [10.054, 3.45, 11.98], "face": "(001)", "cells_in_the_ending": 1, "outer_planes_before_relaxing": "O, O at 0.4 Å, Sr at 0.8 Å, Gd₂ at 1.3 Å", "on_the_relaxed_bare_face": "each element's outermost atom lies at a depth of 0.0 Å for O, 0.8 Å for Sr and 0.9 Å for Gd", "hse06_gap_eV": 5.09, "r2scan_rvv10_gap_without_spin_orbit_coupling_eV": 4.07, "spin_orbit_coupling_included": true, "bare_ionisation_energy_eV": 6.23, "bare_electron_affinity_eV": 1.14}, "film": {"formula": "ZrSiS", "space_group": "P4/nmm", "lattice_lengths_A": [3.544, 3.544, 8.116], "face": "(001)", "cells_in_the_ending": 1, "outer_planes_before_relaxing": "S, Zr at 0.9 Å", "on_the_relaxed_bare_face": "each element's outermost atom lies at a depth of 0.0 Å for S, 1.0 Å for Zr and 3.1 Å for Si", "note": "The lattice lengths are the unstrained crystal's, and the bare levels the strained film's.", "bare_work_function_eV": 4.9}, "fit": "8 cells of ZrSiS(001) on 3 of SrGd₂O₄(001), with [1-10] along [100], in 104.1 Å² and 264 atoms; the film is strained by +3.3% and +0.3% in the plane and −1.0% along its normal", "values": {"electron_barrier_eV": 2.57, "hole_barrier_eV": 2.52, "work_of_separation_J_per_m2": 0.93, "shortest_distance_across_A": 1.99, "interface_dipole_eV": 1.19}, "standard_errors": {}, "definitions": {"electron_barrier_eV": "The substrate's conduction edge less the Fermi level.", "hole_barrier_eV": "The Fermi level less the substrate's valence edge.", "work_of_separation_J_per_m2": "The energy to part the interface into two relaxed slabs, with the film still strained.", "shortest_distance_across_A": "The shortest distance between an atom of the substrate and one of the film.", "interface_dipole_eV": "How far joining raises the film's levels against the substrate's, from where a common vacuum level puts them."}, "search": ["the learned potential PET-MAD, with D3's dispersion, relaxed 32 placings, and has a work of separation of 1.02 J/m² for this one", "SrGd₂O₄ ends, before relaxing and in one cell of its face, in O, O at 0.4 Å, Sr at 0.8 Å, Gd₂ at 1.3 Å", "ZrSiS ends, before relaxing and in one cell of its face, in S, Zr at 0.9 Å", "the potential has no spin, and was given Y in place of Gd"], "other_endings": [], "bonding": "shortest distance across 1.99 Å (Zr–O, the film's atom first); contacts within 1.17 times their covalent radii and 0.7 Å of both atoms' shortest: Zr–O 2.9 per nm² at 1.99–2.05 Å, S–Sr 2.9 per nm² at 2.84–3.09 Å, S–Gd 9.6 per nm² at 2.90–3.47 Å, Zr–Sr 1.0 per nm² at 3.59 Å, Zr–Gd 1.0 per nm² at 3.98 Å", "structure": {"cell_A": [[0.0, 10.054, 0.0], [-10.351, 0.0, 0.0], [0.0, 0.0, 51.84]], "symbols": "O O Sr Gd Gd O O O O Gd Gd Sr O O O O Sr Gd Gd O O O O Gd Gd Sr O O O O Sr Gd Gd O O O O Gd Gd Sr O O O O Sr Gd Gd O O O O Gd Gd Sr O O O O Sr Gd Gd O O O O Gd Gd Sr O O O O Sr Gd Gd O O O O Gd Gd Sr O O O O Sr Gd Gd O O O O Gd Gd Sr O O O O Sr Gd Gd O O O O Gd Gd Sr O O O O Sr Gd Gd O O O O Gd Gd Sr O O O O Sr Gd Gd O O O O Gd Gd Sr O O O O Sr Gd Gd O O O O Gd Gd Sr O O O O Sr Gd Gd O O O O Gd Gd Sr O O S Zr Si Si Zr S S Zr Si Si Zr S S Zr Si Si Zr S S Zr Si Si Zr S S Zr Si Si Zr S S Zr Si Si Zr S S Zr Si Si Zr S S Zr Si Si Zr S S Zr Si Si Zr S S Zr Si Si Zr S S Zr Si Si Zr S S Zr Si Si Zr S S Zr Si Si Zr S S Zr Si Si Zr S S Zr Si Si Zr S S Zr Si Si Zr S", "substrate_atoms": 168, "positions_from_the_learned_potential_A": [[-6.04, 5.3, 6.73], [-4.31, 2.18, 7.36], [-6.04, 7.5, 7.49], [-4.31, 4.38, 7.66], [-6.04, 0.98, 7.86], [-4.31, 9.36, 7.95], [-4.31, 6.48, 8.97], [-6.04, 3.81, 9.34], [-6.04, 0.71, 9.99], [-4.31, 9.22, 10.38], [-6.04, 5.78, 10.42], [-4.31, 2.59, 10.76], [-6.04, 7.95, 11.18], [-4.31, 5.13, 11.62], [-4.31, 0.11, 12.42], [-6.04, 2.87, 12.86], [-4.31, 7.54, 13.23], [-6.04, 0.75, 13.67], [-4.31, 4.19, 13.69], [-6.04, 5.76, 14.07], [-6.04, 8.74, 14.8], [-4.31, 1.31, 15.23], [-4.31, 4.3, 15.97], [-6.04, 5.86, 16.34], [-4.31, 9.31, 16.36], [-6.04, 2.51, 16.81], [-4.31, 7.18, 17.17], [-6.04, 9.95, 17.61], [-6.04, 4.92, 18.41], [-4.31, 2.15, 18.86], [-6.04, 7.54, 19.22], [-4.31, 4.28, 19.66], [-6.04, 0.83, 19.68], [-4.31, 9.33, 20.06], [-4.31, 6.34, 20.79], [-6.04, 3.72, 21.22], [-6.04, 0.73, 21.96], [-4.31, 9.22, 22.33], [-6.04, 5.77, 22.35], [-4.31, 2.51, 22.8], [-6.04, 7.9, 23.16], [-4.31, 5.13, 23.6], [-4.33, 0.13, 24.33], [-6.02, 2.88, 24.86], [-4.32, 7.52, 25.29], [-6.03, 0.75, 25.54], [-4.31, 4.23, 25.63], [-6.11, 5.71, 25.99], [-6.1, 8.98, 26.81], [-4.23, 1.27, 27.11], [-4.32, 4.25, 27.93], [-6.08, 5.85, 28.19], [-4.27, 9.17, 28.23], [-5.99, 2.42, 28.43], [-4.42, 7.08, 27.76], [-5.54, 0.28, 29.57], [-2.59, 5.3, 6.73], [-0.86, 2.18, 7.36], [-2.59, 7.5, 7.49], [-0.86, 4.38, 7.66], [-2.59, 0.98, 7.86], [-0.86, 9.36, 7.95], [-0.86, 6.48, 8.97], [-2.59, 3.81, 9.34], [-2.59, 0.71, 9.99], [-0.86, 9.22, 10.38], [-2.59, 5.78, 10.42], [-0.86, 2.59, 10.76], [-2.59, 7.95, 11.18], [-0.86, 5.13, 11.62], [-0.86, 0.11, 12.42], [-2.59, 2.87, 12.86], [-0.86, 7.54, 13.23], [-2.59, 0.75, 13.67], [-0.86, 4.19, 13.69], [-2.59, 5.76, 14.07], [-2.59, 8.74, 14.8], [-0.86, 1.31, 15.23], [-0.86, 4.3, 15.97], [-2.59, 5.86, 16.34], [-0.86, 9.31, 16.36], [-2.59, 2.51, 16.81], [-0.86, 7.18, 17.17], [-2.59, 9.95, 17.61], [-2.59, 4.92, 18.41], [-0.86, 2.15, 18.86], [-2.59, 7.54, 19.22], [-0.86, 4.28, 19.66], [-2.59, 0.83, 19.68], [-0.86, 9.33, 20.06], [-0.86, 6.34, 20.79], [-2.59, 3.72, 21.22], [-2.59, 0.73, 21.96], [-0.86, 9.22, 22.33], [-2.59, 5.77, 22.35], [-0.86, 2.51, 22.8], [-2.59, 7.9, 23.16], [-0.86, 5.13, 23.6], [-0.85, 0.12, 24.33], [-2.59, 2.91, 24.84], [-0.86, 7.52, 25.29], [-2.59, 0.76, 25.55], [-0.87, 4.23, 25.63], [-2.59, 5.7, 25.95], [-2.59, 8.93, 26.69], [-0.94, 1.28, 27.1], [-0.85, 4.25, 27.93], [-2.59, 6.03, 28.17], [-0.91, 9.16, 28.22], [-2.58, 2.58, 28.51], [-0.77, 7.07, 27.76], [-2.6, 8.07, 29.56], [-9.49, 5.3, 6.73], [-7.76, 2.18, 7.36], [-9.49, 7.5, 7.49], [-7.76, 4.38, 7.66], [-9.49, 0.98, 7.86], [-7.76, 9.36, 7.95], [-7.76, 6.48, 8.97], [-9.49, 3.81, 9.34], [-9.49, 0.71, 9.99], [-7.76, 9.22, 10.38], [-9.49, 5.78, 10.42], [-7.76, 2.59, 10.76], [-9.49, 7.95, 11.18], [-7.76, 5.13, 11.62], [-7.76, 0.11, 12.42], [-9.49, 2.87, 12.86], [-7.76, 7.54, 13.23], [-9.49, 0.75, 13.67], [-7.76, 4.19, 13.69], [-9.49, 5.76, 14.07], [-9.49, 8.74, 14.8], [-7.76, 1.31, 15.23], [-7.76, 4.3, 15.97], [-9.49, 5.86, 16.34], [-7.76, 9.31, 16.36], [-9.49, 2.51, 16.81], [-7.76, 7.18, 17.17], [-9.49, 9.95, 17.61], [-9.49, 4.92, 18.41], [-7.76, 2.15, 18.86], [-9.49, 7.54, 19.22], [-7.76, 4.28, 19.66], [-9.49, 0.83, 19.68], [-7.76, 9.33, 20.06], [-7.76, 6.34, 20.79], [-9.49, 3.72, 21.22], [-9.49, 0.73, 21.96], [-7.76, 9.22, 22.33], [-9.49, 5.77, 22.35], [-7.76, 2.51, 22.8], [-9.49, 7.9, 23.16], [-7.76, 5.13, 23.6], [-7.76, 0.13, 24.35], [-9.51, 2.88, 24.86], [-7.77, 7.55, 25.3], [-9.5, 0.75, 25.55], [-7.77, 4.19, 25.61], [-9.42, 5.71, 25.99], [-9.42, 8.99, 26.83], [-7.77, 1.29, 27.15], [-7.77, 4.22, 27.89], [-9.46, 5.85, 28.19], [-7.74, 9.36, 28.28], [-9.54, 2.41, 28.45], [-7.77, 7.21, 28.4], [-10.12, 0.32, 29.61], [-0.05, 0.31, 45.11], [-0.05, 2.83, 44.19], [-1.34, 1.57, 42.04], [-9.11, 1.57, 42.04], [-0.05, 0.31, 39.89], [-0.05, 2.83, 39.03], [-0.05, 0.31, 37.07], [-0.05, 2.83, 36.2], [-1.33, 1.56, 34.05], [-9.13, 1.55, 34.05], [-0.01, 0.31, 31.65], [-0.08, 2.95, 31.09], [-0.05, 5.34, 45.11], [-0.05, 7.85, 44.19], [-1.34, 6.59, 42.04], [-9.11, 6.6, 42.04], [-0.05, 5.34, 39.89], [-0.05, 7.85, 39.03], [-0.05, 5.34, 37.07], [-0.05, 7.85, 36.2], [-1.37, 6.62, 34.03], [-9.1, 6.6, 34.08], [-0.04, 5.35, 31.99], [-10.24, 7.68, 30.87], [-7.81, 7.85, 45.11], [-7.81, 0.31, 44.19], [-9.1, 9.11, 42.04], [-6.52, 9.11, 42.04], [-7.81, 7.85, 39.89], [-7.81, 0.31, 39.03], [-7.81, 7.85, 37.07], [-7.81, 0.31, 36.2], [-9.12, 9.11, 34.02], [-6.51, 9.11, 34.02], [-7.81, 7.8, 31.93], [-7.82, 0.34, 31.02], [-5.23, 0.31, 45.11], [-5.22, 2.83, 44.19], [-6.52, 1.57, 42.04], [-3.93, 1.57, 42.04], [-5.22, 0.31, 39.89], [-5.22, 2.83, 39.03], [-5.23, 0.31, 37.07], [-5.22, 2.83, 36.2], [-6.49, 1.55, 34.05], [-3.95, 1.55, 34.05], [-5.27, 0.3, 31.63], [-5.21, 2.94, 31.09], [-7.81, 2.83, 45.11], [-7.81, 5.34, 44.19], [-9.1, 4.08, 42.04], [-6.52, 4.08, 42.04], [-7.81, 2.82, 39.89], [-7.81, 5.34, 39.03], [-7.81, 2.83, 37.07], [-7.81, 5.34, 36.2], [-9.11, 4.08, 34.09], [-6.52, 4.08, 34.09], [-7.81, 2.83, 32.01], [-7.82, 5.26, 30.97], [-5.23, 5.34, 45.11], [-5.22, 7.85, 44.19], [-6.52, 6.59, 42.04], [-3.93, 6.6, 42.04], [-5.22, 5.34, 39.89], [-5.22, 7.85, 39.03], [-5.23, 5.34, 37.07], [-5.22, 7.85, 36.2], [-6.52, 6.6, 34.08], [-3.91, 6.62, 34.03], [-5.23, 5.34, 31.99], [-5.36, 7.67, 30.87], [-2.64, 7.85, 45.11], [-2.64, 0.31, 44.19], [-3.93, 9.11, 42.04], [-1.34, 9.11, 42.04], [-2.63, 7.85, 39.89], [-2.64, 0.31, 39.03], [-2.64, 7.85, 37.07], [-2.64, 0.31, 36.2], [-3.93, 9.11, 33.96], [-1.35, 9.11, 33.96], [-2.63, 7.88, 31.57], [-2.65, 0.56, 30.8], [-2.64, 2.83, 45.11], [-2.64, 5.34, 44.19], [-3.93, 4.08, 42.04], [-1.34, 4.08, 42.04], [-2.63, 2.82, 39.89], [-2.64, 5.34, 39.03], [-2.64, 2.83, 37.07], [-2.64, 5.34, 36.2], [-3.93, 4.1, 34.1], [-1.34, 4.09, 34.1], [-2.64, 2.86, 32.03], [-2.64, 5.24, 30.94]], "relaxed_positions_A": [[-6.04, 5.3, 6.73], [-4.31, 2.18, 7.36], [-6.04, 7.5, 7.49], [-4.31, 4.38, 7.66], [-6.04, 0.98, 7.86], [-4.31, 9.36, 7.95], [-4.31, 6.48, 8.97], [-6.04, 3.81, 9.34], [-6.04, 0.71, 9.99], [-4.31, 9.22, 10.38], [-6.04, 5.78, 10.42], [-4.31, 2.59, 10.76], [-6.04, 7.95, 11.18], [-4.31, 5.13, 11.62], [-4.31, 0.11, 12.42], [-6.04, 2.87, 12.86], [-4.31, 7.54, 13.23], [-6.04, 0.75, 13.67], [-4.31, 4.19, 13.69], [-6.04, 5.76, 14.07], [-6.04, 8.74, 14.8], [-4.31, 1.31, 15.23], [-4.31, 4.3, 15.97], [-6.04, 5.86, 16.34], [-4.31, 9.31, 16.36], [-6.04, 2.51, 16.81], [-4.31, 7.18, 17.17], [-6.04, 9.95, 17.61], [-6.04, 4.92, 18.41], [-4.31, 2.15, 18.86], [-6.04, 7.54, 19.22], [-4.31, 4.28, 19.66], [-6.04, 0.83, 19.68], [-4.31, 9.33, 20.06], [-4.31, 6.34, 20.79], [-6.04, 3.72, 21.22], [-6.04, 0.73, 21.96], [-4.31, 9.22, 22.33], [-6.04, 5.77, 22.35], [-4.31, 2.51, 22.8], [-6.04, 7.9, 23.16], [-4.31, 5.13, 23.6], [-4.33, 0.12, 24.37], [-6.02, 2.89, 24.84], [-4.32, 7.54, 25.32], [-6.03, 0.76, 25.58], [-4.31, 4.24, 25.66], [-6.12, 5.75, 26.04], [-6.12, 9.0, 26.89], [-4.24, 1.3, 27.18], [-4.31, 4.25, 27.99], [-6.08, 5.85, 28.28], [-4.27, 9.2, 28.31], [-5.98, 2.45, 28.5], [-4.42, 7.1, 27.8], [-5.55, 0.33, 29.71], [-2.59, 5.3, 6.73], [-0.86, 2.18, 7.36], [-2.59, 7.5, 7.49], [-0.86, 4.38, 7.66], [-2.59, 0.98, 7.86], [-0.86, 9.36, 7.95], [-0.86, 6.48, 8.97], [-2.59, 3.81, 9.34], [-2.59, 0.71, 9.99], [-0.86, 9.22, 10.38], [-2.59, 5.78, 10.42], [-0.86, 2.59, 10.76], [-2.59, 7.95, 11.18], [-0.86, 5.13, 11.62], [-0.86, 0.11, 12.42], [-2.59, 2.87, 12.86], [-0.86, 7.54, 13.23], [-2.59, 0.75, 13.67], [-0.86, 4.19, 13.69], [-2.59, 5.76, 14.07], [-2.59, 8.74, 14.8], [-0.86, 1.31, 15.23], [-0.86, 4.3, 15.97], [-2.59, 5.86, 16.34], [-0.86, 9.31, 16.36], [-2.59, 2.51, 16.81], [-0.86, 7.18, 17.17], [-2.59, 9.95, 17.61], [-2.59, 4.92, 18.41], [-0.86, 2.15, 18.86], [-2.59, 7.54, 19.22], [-0.86, 4.28, 19.66], [-2.59, 0.83, 19.68], [-0.86, 9.33, 20.06], [-0.86, 6.34, 20.79], [-2.59, 3.72, 21.22], [-2.59, 0.73, 21.96], [-0.86, 9.22, 22.33], [-2.59, 5.77, 22.35], [-0.86, 2.51, 22.8], [-2.59, 7.9, 23.16], [-0.86, 5.13, 23.6], [-0.85, 0.12, 24.37], [-2.59, 2.93, 24.84], [-0.86, 7.53, 25.31], [-2.59, 0.78, 25.58], [-0.87, 4.24, 25.66], [-2.59, 5.74, 25.98], [-2.59, 8.93, 26.75], [-0.93, 1.3, 27.17], [-0.87, 4.25, 27.99], [-2.59, 6.05, 28.25], [-0.91, 9.19, 28.29], [-2.58, 2.6, 28.59], [-0.76, 7.1, 27.8], [-2.6, 8.07, 29.66], [-9.49, 5.3, 6.73], [-7.76, 2.18, 7.36], [-9.49, 7.5, 7.49], [-7.76, 4.38, 7.66], [-9.49, 0.98, 7.86], [-7.76, 9.36, 7.95], [-7.76, 6.48, 8.97], [-9.49, 3.81, 9.34], [-9.49, 0.71, 9.99], [-7.76, 9.22, 10.38], [-9.49, 5.78, 10.42], [-7.76, 2.59, 10.76], [-9.49, 7.95, 11.18], [-7.76, 5.13, 11.62], [-7.76, 0.11, 12.42], [-9.49, 2.87, 12.86], [-7.76, 7.54, 13.23], [-9.49, 0.75, 13.67], [-7.76, 4.19, 13.69], [-9.49, 5.76, 14.07], [-9.49, 8.74, 14.8], [-7.76, 1.31, 15.23], [-7.76, 4.3, 15.97], [-9.49, 5.86, 16.34], [-7.76, 9.31, 16.36], [-9.49, 2.51, 16.81], [-7.76, 7.18, 17.17], [-9.49, 9.95, 17.61], [-9.49, 4.92, 18.41], [-7.76, 2.15, 18.86], [-9.49, 7.54, 19.22], [-7.76, 4.28, 19.66], [-9.49, 0.83, 19.68], [-7.76, 9.33, 20.06], [-7.76, 6.34, 20.79], [-9.49, 3.72, 21.22], [-9.49, 0.73, 21.96], [-7.76, 9.22, 22.33], [-9.49, 5.77, 22.35], [-7.76, 2.51, 22.8], [-9.49, 7.9, 23.16], [-7.76, 5.13, 23.6], [-7.76, 0.13, 24.38], [-9.51, 2.9, 24.84], [-7.77, 7.57, 25.32], [-9.5, 0.76, 25.59], [-7.77, 4.19, 25.64], [-9.42, 5.74, 26.04], [-9.41, 9.0, 26.9], [-7.77, 1.34, 27.19], [-7.77, 4.21, 27.95], [-9.45, 5.85, 28.28], [-7.75, 9.4, 28.39], [-9.55, 2.44, 28.51], [-7.77, 7.24, 28.54], [-10.08, 0.36, 29.73], [-0.04, 0.34, 45.28], [-0.04, 2.86, 44.36], [-1.34, 1.6, 42.21], [-9.1, 1.6, 42.21], [-0.04, 0.34, 40.06], [-0.04, 2.86, 39.2], [-0.04, 0.34, 37.24], [-0.04, 2.86, 36.38], [-1.32, 1.58, 34.19], [-9.14, 1.58, 34.19], [-0.0, 0.35, 31.74], [-0.07, 2.99, 31.18], [-0.04, 5.37, 45.28], [-0.04, 7.89, 44.36], [-1.34, 6.63, 42.21], [-9.1, 6.63, 42.21], [-0.04, 5.37, 40.06], [-0.04, 7.88, 39.2], [-0.04, 5.37, 37.24], [-0.04, 7.89, 36.38], [-1.37, 6.66, 34.17], [-9.09, 6.63, 34.21], [-0.03, 5.37, 32.13], [-10.24, 7.71, 31.0], [-7.81, 7.89, 45.28], [-7.81, 0.34, 44.36], [-9.1, 9.14, 42.21], [-6.51, 9.14, 42.21], [-7.8, 7.88, 40.06], [-7.81, 0.34, 39.2], [-7.81, 7.89, 37.24], [-7.81, 0.34, 36.38], [-9.12, 9.15, 34.16], [-6.49, 9.15, 34.16], [-7.8, 7.83, 32.04], [-7.81, 0.38, 31.18], [-5.22, 0.34, 45.28], [-5.22, 2.86, 44.36], [-6.51, 1.6, 42.21], [-3.93, 1.6, 42.21], [-5.22, 0.34, 40.06], [-5.22, 2.86, 39.2], [-5.22, 0.34, 37.24], [-5.22, 2.86, 36.38], [-6.48, 1.58, 34.19], [-3.95, 1.58, 34.19], [-5.26, 0.35, 31.74], [-5.2, 2.99, 31.18], [-7.81, 2.86, 45.28], [-7.81, 5.37, 44.36], [-9.1, 4.11, 42.21], [-6.51, 4.12, 42.21], [-7.8, 2.86, 40.06], [-7.81, 5.37, 39.2], [-7.81, 2.86, 37.24], [-7.81, 5.37, 36.38], [-9.1, 4.11, 34.23], [-6.51, 4.11, 34.23], [-7.81, 2.88, 32.14], [-7.81, 5.28, 31.06], [-5.22, 5.37, 45.28], [-5.22, 7.89, 44.36], [-6.51, 6.63, 42.21], [-3.93, 6.63, 42.21], [-5.22, 5.37, 40.06], [-5.22, 7.88, 39.2], [-5.22, 5.37, 37.24], [-5.22, 7.89, 36.38], [-6.53, 6.63, 34.21], [-3.89, 6.66, 34.17], [-5.23, 5.37, 32.13], [-5.35, 7.7, 30.99], [-2.63, 7.89, 45.28], [-2.63, 0.34, 44.36], [-3.92, 9.14, 42.21], [-1.34, 9.14, 42.21], [-2.63, 7.88, 40.06], [-2.63, 0.34, 39.2], [-2.63, 7.89, 37.24], [-2.63, 0.34, 36.38], [-3.92, 9.14, 34.08], [-1.35, 9.14, 34.08], [-2.62, 7.91, 31.64], [-2.64, 0.59, 30.92], [-2.63, 2.86, 45.28], [-2.63, 5.37, 44.36], [-3.92, 4.11, 42.21], [-1.34, 4.12, 42.21], [-2.63, 2.86, 40.06], [-2.63, 5.37, 39.2], [-2.63, 2.86, 37.24], [-2.63, 5.37, 36.38], [-3.92, 4.13, 34.24], [-1.34, 4.13, 34.24], [-2.63, 2.9, 32.16], [-2.63, 5.25, 31.04]], "largest_force_eV_per_A": 0.068}, "notes_on_the_results": {"warnings": ["ZrSiS has few states at its Fermi level, which its faces, strain or doping can therefore move, and it's calculated without spin–orbit coupling.", "The joined cell has rearranged, moving an atom of O in SrGd₂O₄ by 1.9 Å, and another search could end elsewhere."]}, "run_times": ["structure search with the learned potential PET-MAD and D3 (264 atoms): 494 s on 16 vCPUs (AMD EPYC).", "r²SCAN+rVV10 potentials and edges of a bulk crystal in our DFT code (28 atoms): 7 s on 16 vCPUs (AMD EPYC).", "HSE06 band edges of a bulk crystal in our DFT code (28 atoms): 85 s on 60 vCPUs (AMD EPYC).", "r²SCAN+rVV10 relaxation of a slab in our DFT code, 3 runs (168 to 264 atoms): 1,116 to 11,517 s each on 16 vCPUs (AMD EPYC, Intel Xeon).", "r²SCAN+rVV10 single point of a slab in our DFT code (264 atoms): 4,467 s on 60 vCPUs (Intel Xeon).", "r²SCAN+rVV10 single point of a slab in our DFT code (168 atoms): 2,497 s on 16 vCPUs (Intel Xeon).", "r²SCAN+rVV10 relaxation of a slab in our DFT code (96 atoms): 75 s on 16 vCPUs (AMD EPYC).", "r²SCAN+rVV10 single point of a slab in our DFT code (96 atoms): 40 s on 16 vCPUs (Intel Xeon)."]}